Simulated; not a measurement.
{"material": "F-43m AlAs(110) on F-43m SiGe(110)", "family": "junctions of semiconductors and insulators", "design": {"substrate": "SiGe", "film": "AlAs", "fit": 1}, "method": "One abrupt interface between two stoichiometric slabs in vacuum, at 0 K, with the film strained to the substrate. Indices are on the axes of each space group's standard setting. Each crystal was relaxed beforehand in r²SCAN+rVV10 in VASP. The learned potential PET-MAD ranked its faces and endings, and with D3 chose the arrangement, and but for magnetic metals and some other magnets set the film's thinning and inner displacements and each slab's far face, which DFT holds as they are. r²SCAN+rVV10 in our DFT code (PAW, 480 eV, dipole correction) relaxed up to 6 Å on each side of the interface, and the same atoms of each slab alone, for up to three pairs of endings. The values are those of the pair with the highest work of separation less the cost of its two cuts, which is the potential's less what the bare slabs gain in DFT. Band edges are those of the unstrained bulk crystals in HSE06, plus any spin–orbit shift from r²SCAN in VASP, lined up by the atoms' potentials in each slab's middle, and followed to the interface along any field there.", "check_against_measurements": {"summary": "The valence offsets were compared with published measurements on 103 pairs, whatever face was measured, and the conduction offsets on 40, many of them derived from measured gaps. They were 0.91 and 0.93 eV off (root mean square). Half of the valence offsets were within 0.38 eV, but 19 missed by over 1 eV, and the worst by 3.9 eV. Sorted afterwards, those with a face that is said to be made neutral by a partly filled plane, or with a warning of a field, did no better than predicting no change, and those with a gap of over 6 eV were about 1.2 eV off. The work and the dipole are unchecked. About a fifth of the library was added after this comparison: most of its magnets, ordered alloys and semimetals, every crystal of over 24 atoms, and those with Pr, Nd or a noble gas.", "properties": {"valence offset": {"bar": "missed, with a mean error in a change of 0.92 eV, against a bar of 0.35 and 1.76 for predicting no change", "least_change_taken_as_resolved": "0.95 eV"}, "conduction offset": {"bar": "missed, with a mean error in a change of 0.70 eV, against a bar of 0.35 and 1.42 for predicting no change", "least_change_taken_as_resolved": "0.95 eV"}}}, "known_limit": "Our DFT code often warns that a k-mesh, which is shifted off Γ, lacks the crystal's symmetry. For 107 bulk crystals with that warning, the HSE06 gaps were within 0.1 eV of VASP's. Its effect on the slabs is untested.", "warnings": ["Nothing tests how far the two crystals would react in time, or whether this interface could be grown. Other faces, endings or oxygen contents can give very different values."], "caution": "Some of these results are doubtful; see the notes after them.", "substrate": {"formula": "SiGe", "space_group": "F-43m", "lattice_lengths_A": [5.53, 5.53, 5.53], "face": "(110)", "cells_in_the_ending": 1, "outer_planes_before_relaxing": "SiGe, SiGe at 2.0 Å", "on_the_relaxed_bare_face": "each element's outermost atom lies at a depth of 0.0 Å for Ge and 0.8 Å for Si", "hse06_gap_eV": 1.01, "r2scan_rvv10_gap_without_spin_orbit_coupling_eV": 0.72, "spin_orbit_coupling_included": true, "bare_ionisation_energy_eV": 5.11, "bare_electron_affinity_eV": 4.1}, "film": {"formula": "AlAs", "space_group": "F-43m", "lattice_lengths_A": [5.667, 5.667, 5.667], "face": "(110)", "cells_in_the_ending": 1, "outer_planes_before_relaxing": "AlAs, AlAs at 2.0 Å", "on_the_relaxed_bare_face": "each element's outermost atom lies at a depth of 0.0 Å for As and 0.7 Å for Al", "note": "The lattice lengths are the unstrained crystal's, and the bare levels the strained film's.", "hse06_gap_eV": 1.98, "r2scan_rvv10_gap_without_spin_orbit_coupling_eV": 1.76, "spin_orbit_coupling_included": true, "bare_ionisation_energy_eV": 5.65, "bare_electron_affinity_eV": 3.67}, "fit": "1 cell of AlAs(110) on 1 of SiGe(110), with [1-10] along [1-10], in 21.6 Å² and 44 atoms; the film is strained by −2.4% and −2.4% in the plane and +1.6% along its normal", "values": {"valence_offset_eV": -0.97, "conduction_offset_eV": -0.0, "work_of_separation_J_per_m2": 2.37, "shortest_distance_across_A": 2.38, "interface_dipole_eV": -0.43, "alignment": "between types I and II, as the two conduction edges are nearly level"}, "standard_errors": {}, "definitions": {"valence_offset_eV": "The film's valence edge less the substrate's.", "conduction_offset_eV": "The film's conduction edge less the substrate's.", "work_of_separation_J_per_m2": "The energy to part the interface into two relaxed slabs, with the film still strained.", "shortest_distance_across_A": "The shortest distance between an atom of the substrate and one of the film.", "interface_dipole_eV": "How far joining raises the film's levels against the substrate's, from where a common vacuum level puts them."}, "search": ["the learned potential PET-MAD, with D3's dispersion, relaxed 32 placings, and has a work of separation of 2.41 J/m² for this one", "SiGe ends, before relaxing and in one cell of its face, in SiGe, SiGe at 2.0 Å", "AlAs ends, before relaxing and in one cell of its face, in AlAs, AlAs at 2.0 Å", "the far face of SiGe, away from the interface, is capped with hydrogen, which the count of atoms includes"], "other_endings": [], "bonding": "shortest distance across 2.38 Å (As–Si, the film's atom first); contacts within 1.17 times their covalent radii and 0.7 Å of both atoms' shortest: As–Si 4.6 per nm² at 2.38 Å, Al–Ge 4.6 per nm² at 2.45 Å", "structure": {"cell_A": [[3.911, 0.0, 0.0], [0.0, 5.53, 0.0], [0.0, 0.0, 56.0]], "symbols": "Ge Si Ge Si Ge Si Ge Si Ge Si Ge Si Ge Si Ge Si Ge Si Ge Si Ge Si Ge Si H H Al As Al As Al As Al As Al As Al As Al As Al As Al As", "substrate_atoms": 26, "positions_from_the_learned_potential_A": [[1.96, 2.75, 8.64], [0.01, 1.4, 8.63], [0.01, 0.0, 10.56], [1.96, 4.15, 10.56], [1.96, 2.77, 12.52], [0.0, 1.38, 12.52], [0.0, 0.0, 14.47], [1.96, 4.15, 14.47], [1.96, 2.77, 16.43], [0.0, 1.38, 16.43], [0.0, 5.53, 18.38], [1.96, 4.15, 18.38], [1.96, 2.77, 20.34], [0.0, 1.38, 20.34], [0.0, 0.0, 22.29], [1.96, 4.15, 22.29], [1.96, 2.77, 24.25], [0.0, 1.38, 24.25], [3.91, 5.53, 26.2], [1.95, 4.14, 26.21], [1.95, 2.76, 28.17], [3.9, 1.37, 28.16], [3.91, 0.04, 30.13], [1.95, 4.21, 30.09], [1.96, 3.64, 7.39], [0.01, 0.52, 7.42], [3.9, 2.04, 47.9], [1.94, 3.2, 48.61], [1.95, 4.34, 46.44], [3.9, 0.24, 46.29], [3.9, 1.61, 44.27], [1.95, 3.04, 44.32], [1.94, 4.35, 42.27], [3.9, 0.24, 42.27], [3.9, 1.59, 40.23], [1.94, 3.0, 40.23], [1.94, 4.35, 38.19], [3.9, 0.24, 38.19], [3.9, 1.59, 36.18], [1.94, 3.0, 36.15], [1.95, 4.36, 34.13], [3.9, 0.24, 34.15], [3.9, 1.52, 32.09], [1.95, 2.97, 32.1]], "relaxed_positions_A": [[1.96, 2.75, 8.64], [0.01, 1.4, 8.63], [0.01, 0.0, 10.56], [1.96, 4.15, 10.56], [1.96, 2.77, 12.52], [0.0, 1.38, 12.52], [0.0, 0.0, 14.47], [1.96, 4.15, 14.47], [1.96, 2.77, 16.43], [0.0, 1.38, 16.43], [0.0, 5.53, 18.38], [1.96, 4.15, 18.38], [1.96, 2.77, 20.34], [0.0, 1.38, 20.34], [0.0, 0.0, 22.29], [1.96, 4.15, 22.29], [1.96, 2.77, 24.25], [0.0, 1.38, 24.25], [3.91, 5.53, 26.2], [1.95, 4.15, 26.21], [1.95, 2.76, 28.17], [3.91, 1.38, 28.15], [3.91, 0.04, 30.12], [1.95, 4.21, 30.08], [1.96, 3.64, 7.39], [0.01, 0.52, 7.42], [3.9, 2.03, 47.92], [1.95, 3.2, 48.64], [1.95, 4.34, 46.46], [3.91, 0.23, 46.32], [3.9, 1.61, 44.3], [1.95, 3.03, 44.35], [1.95, 4.35, 42.29], [3.9, 0.24, 42.29], [3.9, 1.58, 40.26], [1.95, 3.0, 40.26], [1.95, 4.35, 38.22], [3.9, 0.24, 38.22], [3.9, 1.59, 36.2], [1.95, 3.01, 36.18], [1.95, 4.35, 34.14], [3.9, 0.24, 34.17], [3.91, 1.51, 32.09], [1.95, 2.97, 32.11]], "largest_force_eV_per_A": 0.013}, "notes_on_the_results": {"warnings": ["Alone, the slab of SiGe has states deep in its gap, as a face that isn't fully reconstructed does. Its bare levels, the dipole and the work may therefore be far from a real surface's, and so may the line-up where the crystals hardly bond."]}, "run_times": ["structure search with the learned potential PET-MAD and D3 (44 atoms): 129 s on 16 vCPUs (AMD EPYC).", "r²SCAN+rVV10 potentials and edges of a bulk crystal in our DFT code, 2 runs (2 atoms): 3 to 4 s each on 16 vCPUs (AMD EPYC).", "HSE06 band edges of a bulk crystal in our DFT code, 2 runs (2 atoms): 4 to 6 s each on 16 vCPUs (AMD EPYC).", "r²SCAN+rVV10 relaxation of a slab in our DFT code, 3 runs (18 to 44 atoms): 50 to 59 s each on 16 vCPUs (AMD EPYC, Intel Xeon).", "r²SCAN+rVV10 single point of a slab in our DFT code, 3 runs (18 to 44 atoms): 10 to 36 s each on 16 vCPUs (AMD EPYC, Intel Xeon)."]}